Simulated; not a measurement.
{"series": "Diffusion of Re along grain boundaries of Rh (fcc)", "what_changes": "the boundary", "about": "These values are gathered from the members' own records, and the series may have further members that aren't given here. A pair of members is compared in the methods that have both. The methods disagree on it if two put it in opposite orders, each by more than any stated margin, and it's otherwise too close to tell if one is within that margin. Signs are counted likewise. A percentage is null where the mean size is within the margin. Agreement between methods doesn't show that they're right.", "quantities": [{"quantity": "activation energy in the easiest direction, in eV", "methods_and_checks": ["r²SCAN forms and saddles in the DFT code, from a learned potential's search, with the other methods as single points on those structures, scaled to their own lattices. They're at 0 K, with one defect in a small periodic cell. Each activation energy counts from the lowest state in its own cell, so a boundary that binds the mover can have a higher one than the crystal and still carry more. H, B, C, N and O were made to travel only as interstitials. This sort missed its lab check, of activation energies in metals. Differences between guests in one metal were off by 0.41 eV, or 148% of their measured size. Differences between metals' self-diffusion were off by 0.50 eV, or 54% of their measured size. Most guests' measurements are of the triple product, which includes segregation, and were compared with the route's top over the guest in the perfect crystal. The median of three of our higher-energy boundaries stood for a polycrystal. Each was taken in its easiest direction, though a real polycrystal needs the harder ones too."], "members": [{"member": "Σ11 (113)[1-10] symmetric tilt boundary", "r²SCAN": 2.83, "PBEsol": 3.05, "RPBE": 2.64}, {"member": "Σ5 (210)[001] symmetric tilt boundary", "r²SCAN": 2.25, "PBEsol": 2.38, "RPBE": 2.05}, {"member": "Σ5 (310)[001] symmetric tilt boundary", "r²SCAN": 1.58, "PBEsol": 1.68, "RPBE": 1.43}], "agreement": {"margin": 0.05, "all methods": {"on_each_member's_sign": {"agree": 3, "disagree": 0}, "on_each_pair's_order": {"agree": 3, "disagree": 0}}, "PBEsol against r²SCAN": {"on_each_member's_sign": {"agree": 3, "disagree": 0}, "on_each_pair's_order": {"agree": 3, "disagree": 0}, "mean_difference": 0.15, "mean_absolute_difference_as_percent_of_the_mean_size": 6.8, "mean_absolute_difference_in_changes_between_members_as_percent_of_their_mean_size": 9.6}, "RPBE against r²SCAN": {"on_each_member's_sign": {"agree": 3, "disagree": 0}, "on_each_pair's_order": {"agree": 3, "disagree": 0}, "mean_difference": -0.18, "mean_absolute_difference_as_percent_of_the_mean_size": 8.1, "mean_absolute_difference_in_changes_between_members_as_percent_of_their_mean_size": 4.0}}}, {"quantity": "segregation energy of the lowest state, in eV (negative where it's bound)", "methods_and_checks": ["r²SCAN forms and saddles in the DFT code, from a learned potential's search, with the other methods as single points on those structures, scaled to their own lattices. They're at 0 K, with one defect in a small periodic cell. Each activation energy counts from the lowest state in its own cell, so a boundary that binds the mover can have a higher one than the crystal and still carry more. H, B, C, N and O were made to travel only as interstitials. This sort missed its lab check, of activation energies in metals. Differences between guests in one metal were off by 0.41 eV, or 148% of their measured size. Differences between metals' self-diffusion were off by 0.50 eV, or 54% of their measured size. Most guests' measurements are of the triple product, which includes segregation, and were compared with the route's top over the guest in the perfect crystal. The median of three of our higher-energy boundaries stood for a polycrystal. Each was taken in its easiest direction, though a real polycrystal needs the harder ones too."], "members": [{"member": "Σ11 (113)[1-10] symmetric tilt boundary", "note": "For Re in place of Rh, with one Rh vacancy, in the perfect crystal: the final single point at its highest point in any direction is magnetic, which lowers it by 0.09 eV in r²SCAN, and it wasn't relaxed in that state.", "r²SCAN": -0.02, "PBEsol": -0.02, "RPBE": -0.01}, {"member": "Σ5 (210)[001] symmetric tilt boundary", "note": "For Re in place of Rh, with one Rh vacancy, in the perfect crystal: the final single point at its highest point in any direction is magnetic, which lowers it by 0.09 eV in r²SCAN, and it wasn't relaxed in that state.", "r²SCAN": -0.1, "PBEsol": -0.07, "RPBE": -0.09}, {"member": "Σ5 (310)[001] symmetric tilt boundary", "note": "For Re in place of Rh, with one Rh vacancy, in the perfect crystal: the final single point at its highest point in any direction is magnetic, which lowers it by 0.09 eV in r²SCAN, and it wasn't relaxed in that state.", "r²SCAN": -0.2, "PBEsol": -0.19, "RPBE": -0.18}], "agreement": {"margin": 0.05, "all methods": {"on_each_member's_sign": {"agree": 2, "disagree": 0, "too_close_to_tell": 1}, "on_each_pair's_order": {"agree": 2, "disagree": 0, "too_close_to_tell": 1}}, "PBEsol against r²SCAN": {"on_each_member's_sign": {"agree": 2, "disagree": 0, "too_close_to_tell": 1}, "on_each_pair's_order": {"agree": 2, "disagree": 0, "too_close_to_tell": 1}, "mean_difference": 0.0133, "mean_absolute_difference_as_percent_of_the_mean_size": 12.5, "mean_absolute_difference_in_changes_between_members_as_percent_of_their_mean_size": 16.7}, "RPBE against r²SCAN": {"on_each_member's_sign": {"agree": 2, "disagree": 0, "too_close_to_tell": 1}, "on_each_pair's_order": {"agree": 3, "disagree": 0}, "mean_difference": 0.0133, "mean_absolute_difference_as_percent_of_the_mean_size": 12.5, "mean_absolute_difference_in_changes_between_members_as_percent_of_their_mean_size": 5.6}}}, {"quantity": "activation energy in the easiest direction less the perfect crystal's, in eV", "methods_and_checks": ["r²SCAN forms and saddles in the DFT code, from a learned potential's search, with the other methods as single points on those structures, scaled to their own lattices. They're at 0 K, with one defect in a small periodic cell. Each activation energy counts from the lowest state in its own cell, so a boundary that binds the mover can have a higher one than the crystal and still carry more. H, B, C, N and O were made to travel only as interstitials. This sort missed its lab check, of activation energies in metals. Differences between guests in one metal were off by 0.41 eV, or 148% of their measured size. Differences between metals' self-diffusion were off by 0.50 eV, or 54% of their measured size. Most guests' measurements are of the triple product, which includes segregation, and were compared with the route's top over the guest in the perfect crystal. The median of three of our higher-energy boundaries stood for a polycrystal. Each was taken in its easiest direction, though a real polycrystal needs the harder ones too."], "members": [{"member": "Σ11 (113)[1-10] symmetric tilt boundary", "note": "For Re in place of Rh, with one Rh vacancy, in the perfect crystal: the final single point at its highest point in any direction is magnetic, which lowers it by 0.09 eV in r²SCAN, and it wasn't relaxed in that state.", "r²SCAN": -1.61, "PBEsol": -1.78, "RPBE": -1.56}, {"member": "Σ5 (210)[001] symmetric tilt boundary", "note": "For Re in place of Rh, with one Rh vacancy, in the perfect crystal: the final single point at its highest point in any direction is magnetic, which lowers it by 0.09 eV in r²SCAN, and it wasn't relaxed in that state.", "r²SCAN": -2.18, "PBEsol": -2.44, "RPBE": -2.15}, {"member": "Σ5 (310)[001] symmetric tilt boundary", "note": "For Re in place of Rh, with one Rh vacancy, in the perfect crystal: the final single point at its highest point in any direction is magnetic, which lowers it by 0.09 eV in r²SCAN, and it wasn't relaxed in that state.", "r²SCAN": -2.85, "PBEsol": -3.15, "RPBE": -2.77}], "agreement": {"margin": 0.05, "all methods": {"on_each_member's_sign": {"agree": 3, "disagree": 0}, "on_each_pair's_order": {"agree": 3, "disagree": 0}}, "PBEsol against r²SCAN": {"on_each_member's_sign": {"agree": 3, "disagree": 0}, "on_each_pair's_order": {"agree": 3, "disagree": 0}, "mean_difference": -0.243, "mean_absolute_difference_as_percent_of_the_mean_size": 11.0, "mean_absolute_difference_in_changes_between_members_as_percent_of_their_mean_size": 10.5}, "RPBE against r²SCAN": {"on_each_member's_sign": {"agree": 3, "disagree": 0}, "on_each_pair's_order": {"agree": 3, "disagree": 0}, "mean_difference": 0.0533, "mean_absolute_difference_as_percent_of_the_mean_size": 2.4, "mean_absolute_difference_in_changes_between_members_as_percent_of_their_mean_size": 4.0}}}, {"quantity": "activation energy of that mover's dilute flux in the easiest direction less the perfect crystal's, in eV (with the segregation energy counted)", "methods_and_checks": ["r²SCAN forms and saddles in the DFT code, from a learned potential's search, with the other methods as single points on those structures, scaled to their own lattices. They're at 0 K, with one defect in a small periodic cell. Each activation energy counts from the lowest state in its own cell, so a boundary that binds the mover can have a higher one than the crystal and still carry more. H, B, C, N and O were made to travel only as interstitials. This sort missed its lab check, of activation energies in metals. Differences between guests in one metal were off by 0.41 eV, or 148% of their measured size. Differences between metals' self-diffusion were off by 0.50 eV, or 54% of their measured size. Most guests' measurements are of the triple product, which includes segregation, and were compared with the route's top over the guest in the perfect crystal. The median of three of our higher-energy boundaries stood for a polycrystal. Each was taken in its easiest direction, though a real polycrystal needs the harder ones too."], "members": [{"member": "Σ11 (113)[1-10] symmetric tilt boundary", "note": "For Re in place of Rh, with one Rh vacancy, in the perfect crystal: the final single point at its highest point in any direction is magnetic, which lowers it by 0.09 eV in r²SCAN, and it wasn't relaxed in that state.", "r²SCAN": -1.62, "PBEsol": -1.8, "RPBE": -1.57}, {"member": "Σ5 (210)[001] symmetric tilt boundary", "note": "For Re in place of Rh, with one Rh vacancy, in the perfect crystal: the final single point at its highest point in any direction is magnetic, which lowers it by 0.09 eV in r²SCAN, and it wasn't relaxed in that state.", "r²SCAN": -2.29, "PBEsol": -2.52, "RPBE": -2.24}, {"member": "Σ5 (310)[001] symmetric tilt boundary", "note": "For Re in place of Rh, with one Rh vacancy, in the perfect crystal: the final single point at its highest point in any direction is magnetic, which lowers it by 0.09 eV in r²SCAN, and it wasn't relaxed in that state.", "r²SCAN": -3.05, "PBEsol": -3.34, "RPBE": -2.94}], "agreement": {"margin": 0.05, "all methods": {"on_each_member's_sign": {"agree": 3, "disagree": 0}, "on_each_pair's_order": {"agree": 3, "disagree": 0}}, "PBEsol against r²SCAN": {"on_each_member's_sign": {"agree": 3, "disagree": 0}, "on_each_pair's_order": {"agree": 3, "disagree": 0}, "mean_difference": -0.233, "mean_absolute_difference_as_percent_of_the_mean_size": 10.1, "mean_absolute_difference_in_changes_between_members_as_percent_of_their_mean_size": 7.7}, "RPBE against r²SCAN": {"on_each_member's_sign": {"agree": 3, "disagree": 0}, "on_each_pair's_order": {"agree": 3, "disagree": 0}, "mean_difference": 0.07, "mean_absolute_difference_as_percent_of_the_mean_size": 3.0, "mean_absolute_difference_in_changes_between_members_as_percent_of_their_mean_size": 4.2}}}]}